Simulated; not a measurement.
{"material": "P2₁2₁2₁ Tl₂S₅(001) on P-4m2 InGaSb₂(100) [zincblende (110)]", "family": "junctions of semiconductors and insulators", "design": {"substrate": "InGaSb2", "film": "Tl2S5", "fit": 1}, "method": "Our DFT code. r²SCAN+rVV10 with PAW at 480 eV and a dipole correction, on two stoichiometric slabs that meet at one interface, in vacuum. A metal's slab is about 12 Å thick, and another's about 18 to 22 Å, or less in the densest crystals. The learned potential PET-MAD, with D3, thins the strained film, relaxes each slab's far face, and searches the placings of a few stored endings. It moves a magnetic metal, and some other magnets, only as a whole, and those thin as a usual metal does. For up to three pairs of endings, DFT then relaxes up to 6 Å on each side of the interface, with the rest of the film rigid, and the same atoms of each slab alone. The values are those of the pair with the highest work of separation less the cost of its two cuts, which is the potential's less what the bare slabs gain in DFT. Band edges are the unstrained bulk crystals' in HSE06, plus spin–orbit shifts from r²SCAN in VASP where an element is as heavy as Cu (in a magnet, only with Se, Br, Te or I). They are lined up by the atoms' potentials in each slab's middle, and followed to the interface along any field there. Where a metal's carriers enter r²SCAN's own bands, they are read just behind the relaxed atoms. The crystals were relaxed once beforehand in VASP's r²SCAN+rVV10, and PET-MAD ranked their faces.", "check_against_measurements": {"summary": "The valence offsets were compared with published measurements on 103 pairs, whatever face was measured, and the conduction offsets on 40, many of them derived from measured gaps. They were 0.91 and 0.93 eV off (root mean square). Half of the valence offsets were within 0.38 eV, but 19 missed by over 1 eV, and the worst by 3.9 eV. Sorted afterwards, those with a face that is said to be made neutral by a partly filled plane, or with a warning of a field, did no better than predicting no change, and those with a gap of over 6 eV were about 1.2 eV off. The work and the dipole are unchecked. About a fifth of the library was added after this comparison: most of its magnets, ordered alloys and semimetals, every crystal of over 24 atoms, and those with Pr, Nd or a noble gas.", "properties": {"valence offset": {"bar": "missed, with a mean error in a change of 0.92 eV, against a bar of 0.35 and 1.76 for predicting no change", "least_change_taken_as_resolved": "0.95 eV"}, "conduction offset": {"bar": "missed, with a mean error in a change of 0.70 eV, against a bar of 0.35 and 1.42 for predicting no change", "least_change_taken_as_resolved": "0.95 eV"}}}, "no_result": "The band edges of bulk Tl₂S₅ couldn't be calculated, so no DFT was run on the interface. The electrons did not reach self-consistency.", "run_times": ["structure search with the learned potential PET-MAD and D3 (144 atoms): 205 s on 16 vCPUs (AMD EPYC).", "r²SCAN+rVV10 potentials and edges of a bulk crystal in our DFT code, 2 runs (4 to 28 atoms): 4 to 10 s each on 16 vCPUs (AMD EPYC).", "HSE06 band edges of a bulk crystal in our DFT code (4 atoms): 6 s on 16 vCPUs (AMD EPYC).", "HSE06 band edges of a bulk crystal in our DFT code (28 atoms): 12 s on 60 vCPUs (AMD EPYC)."]}